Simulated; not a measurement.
{"formula": "CaNb2S4", "space_group": "Pbcm", "property": "orbital make-up of the electronic states", "method": {"name": "r²SCAN, with Löwdin's projections of the states", "program": "our DFT code", "known_error": "In our tests on 61 crystals, our DFT code and VASP agreed within 0.05 eV on a centre and 1 point on a share nine times in ten, but another choice of orbitals often changes a share by 10 to 60% of itself, and typically moves a centre by 0.1 eV, or by 0.3 for an early metal's d and 0.7 for a metal's p."}, "notes": ["Our DFT code projects the states on free atoms' orbitals, made orthogonal by Löwdin's method, and our own script averages over energy, so counts and shares are approximate.", "A shell's centre is the mean energy of the middle 80% of its filled states, over all its element's atoms, and its marks are the means around their 10% and 90% points. Its count includes its share of the bonds, so a formally empty shell has one too.", "Energies are from the valence-band top, and states are counted down to −17 eV. A shell may have gaps between its marks, so its centre is a mean and needn't be a level. Weight in a distant band can pull a mark far out, and the centre too.", "The shares of the highest filled and the lowest empty state are means over any states that are degenerate with them. Those within 0.3 eV can differ, since a flatter band nearby can outweigh that state.", "The rest of the states lies in shells that aren't named, such as most elements' outer s, or in no orbital, as between the atoms. Most metals' empty p shells aren't projected on, so their neighbours' counts and shares take in part of that weight.", "The empty d shell of Ca is projected on for the shares, and not for the counts.", "The d shell of Ca is wide enough to take in part of the neighbours' states, so its weight in the filled states can be too high."], "structure": {"cell": {"a": 5.851, "b": 14.197, "c": 6.751}, "sites": [["Ca", "4d", 0.1826, 0.0025, 0.25], ["Nb", "4c", 0.3366, 0.25, 0], ["Nb", "4d", 0.1689, 0.7499, 0.25], ["S", "4d", 0.4949, 0.6401, 0.25], ["S", "4d", 0.5025, 0.8601, 0.25], ["S", "8e", 0.0002, 0.1397, 0.5006]], "relaxed_in": "r²SCAN", "starting_structure": "a guess, made by putting other elements into another crystal's structure, and relaxing or resizing it with learned potentials"}, "values": {"filled_shells": {"Nb 4d": {"electrons_per_atom": 4.2, "centre_eV": null, "lower_mark_eV": null, "upper_mark_eV": -0.9}, "S 3p": {"electrons_per_atom": 4.7, "centre_eV": -4.47, "lower_mark_eV": -6.3, "upper_mark_eV": -2.9}}, "shares_within_0.3_eV_of_the_valence_band_top_percent": {"Nb 4d": 69, "S 3p": 24, "Ca 3d": 2, "the rest": 5}, "shares_within_0.3_eV_of_the_conduction_band_bottom_percent": {"Nb 4d": 48, "S 3p": 18, "Ca 3d": 13, "the rest": 21}, "shares_of_the_highest_filled_state_percent": {"Nb 4d": 69, "S 3p": 26, "the rest": 5}, "shares_of_the_lowest_empty_state_percent": {"Nb 4d": 47, "S 3p": 17, "Ca 3d": 12, "the rest": 23}}, "ground_state": {"method": "r²SCAN", "program": "our DFT code", "energy_above_hull_meV_per_atom": 0, "magnetic_order": "none"}, "notes_on_the_results": {"notes": ["Part of Nb 4d lies far down, among the s bands, which pull its lower mark down to −9.4 eV, and can pull its centre too, which comes out at −3.48 eV, so neither is given as a value.", "The remaining notes are on the crystal's structure and ground state.", "At its size, the gap in r²SCAN is typically 20 to 40% too narrow, by our tests, and can be under half the real one."]}, "run_times": {"this_property": ["Our DFT code, r²SCAN single point with density of states, 2 runs (28 atoms, 75 k-points, 320-point k-mesh for the density of states): 59 to 66 s each on 16 vCPUs (AMD EPYC).", "Of these, the runs added for the analysis of the shells (methods run: r²SCAN) used 18 vCPU-minutes.", "Of these, the runs added for the analysis of the band edges (methods run: r²SCAN) used 16 vCPU-minutes.", "A calculation may also rest on runs that weren't added for it."]}}